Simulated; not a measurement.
{"formula": "CmSI", "space_group": "R-3m", "property": "magnetic ground state among collinear orders", "method": {"name": "r²SCAN+rVV10", "program": "dft", "known_error": "On compounds of Ce, Yb and the actinides in our tests, it told rightly whether a magnet has a net moment or is an antiferromagnet in 29 of 41, and gave moments to 30 of 43 that have no magnetic order."}, "notes": ["The moments are spins alone, and a site's is that within a sphere whose radius is about 0.4 of its atom's shortest bond.", "The values with spin–orbit coupling rest on a further run, with no atom moved and the spins started along c. All the others leave it out.", "Nearly all the compounds of Cm from which the hull is built are copies of like elements' compounds, so a missing competing phase is likelier than usual.", "The gap in r²SCAN+rVV10 is typically 20 to 30% too narrow, by our tests.", "With spin–orbit coupling a gap in r²SCAN+rVV10 is usually too narrow, so it needn't be nearer the real one than the gap without."], "caution": "Some of these results are doubtful; see the notes after them.", "values": {"magnetic_order": "antiferromagnetic", "kind_of_order_is_decided_in_this_method": true, "net_moment_μB_per_formula_unit": 0.0, "site_moments_μB": {"Cm": [6.68, -6.68]}, "with_spin_orbit": {"sizes_of_spin_moments_μB": {"Cm": 6.51}}, "without_it_on_the_same_k_points": {"sizes_of_spin_moments_μB": {"Cm": 6.68}}, "list_of_orders": [{"order": "the ground state's order (spins opposed in 1/3 of the Cm–Cm pairs at 4.45 Å and none at 7.31 Å)", "energy_meV_per_magnetic_atom": -5.1}, {"order": "spins opposed in 1/3 of the Cm–Cm pairs at 4.45 Å and all at 7.31 Å", "energy_meV_per_magnetic_atom": -5.1}, {"order": "spins opposed in 2/3 of the Cm–Cm pairs at 4.45 Å and none at 7.31 Å", "energy_meV_per_magnetic_atom": -5.1}, {"order": "spins opposed in 2/3 of the Cm–Cm pairs at 4.45 Å and all at 7.31 Å", "energy_meV_per_magnetic_atom": -5.1}, {"order": "spins opposed in all of the Cm–Cm pairs at 4.45 Å and none at 7.31 Å", "energy_meV_per_magnetic_atom": -1.7}, {"order": "parallel spins", "energy_meV_per_magnetic_atom": 0}]}, "structure": {"cell": {"a": 4.546, "c": 32.693}, "sites": [["Cm", "6c", 0, 0, 0.1118], ["S", "6c", 0, 0, 0.1981], ["I", "6c", 0, 0, 0.3841]], "relaxed_in": "r²SCAN+rVV10", "starting_structure": "a guess, made by putting other elements into another crystal's structure, with its cell estimated from like compounds, by learned potentials and a fit to DFT's volumes"}, "ground_state": {"method": "r²SCAN+rVV10", "program": "dft", "energy_above_hull_meV_per_atom": 0}, "notes_on_the_results": {"notes": ["By their coarse meshes of k-points, the list's energies can be several meV off.", "Spins are opposed in 1/3 of the Cm–Cm pairs at 4.45 Å and in 2/3 at 4.55 Å.", "This is the lowest state found from eight collinear starts. The list's distances and energies, per Cm, are from rougher runs with fewer k-points, on the structure relaxed from parallel spins. With the two compared states relaxed and with the full k-points, this state lies 5.2 meV per Cm below parallel spins. The list leaves out further states, from −1.6 up."]}}